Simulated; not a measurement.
{"series": "incorporation of an adatom, as the crystal changes (dopant: Ge; its sublattice: cation sites; face: (10-10); cover: none)", "what_changes": "the crystal", "about": "These values are gathered from the members' own records, and the series may have further members that aren't given here. A pair of members is compared in the methods that have both. The methods disagree on it if two put it in opposite orders, each by more than any stated margin, and it's otherwise too close to tell if one is within that margin. Signs are counted likewise. A percentage is null where the mean size is within the margin. Agreement between methods doesn't show that they're right.", "quantities": [{"quantity": "the incorporation energy, in eV", "methods_and_checks": ["Plane-wave PAW DFT on slabs in the DFT code, with no zero-point terms. A learned potential proposed the structures, r²SCAN+rVV10 converged them, and any other method is a single point on those. This sort of energy hasn't been checked against measurements. RPBE has no dispersion term, so can put a state that dispersion binds, as it does a large adsorbed molecule, far too high. The methods' agreement is therefore also counted without it."], "members": [{"member": "AlN", "r²SCAN+rVV10": 1.31, "HSE06-D3(BJ)": 1.23, "rev-vdW-DF2": 1.16, "RPBE": 1.22, "ωB97M-V": 1.07}, {"member": "GaN", "r²SCAN+rVV10": -0.48, "HSE06-D3(BJ)": -0.52, "rev-vdW-DF2": -0.63, "RPBE": -0.62}, {"member": "InN", "note": "Its own record lists a doubt.", "r²SCAN+rVV10": -1.02, "HSE06-D3(BJ)": -1.04, "rev-vdW-DF2": -1.11, "RPBE": -1.12}], "agreement": {"margin": 0.03, "all methods but RPBE": {"on_each_member's_sign": {"agree": 3, "disagree": 0}, "on_each_pair's_order": {"agree": 3, "disagree": 0}}, "all methods": {"on_each_member's_sign": {"agree": 3, "disagree": 0}, "on_each_pair's_order": {"agree": 3, "disagree": 0}}, "HSE06-D3(BJ) against r²SCAN+rVV10": {"on_each_member's_sign": {"agree": 3, "disagree": 0}, "on_each_pair's_order": {"agree": 3, "disagree": 0}, "mean_difference": -0.0467, "mean_absolute_difference_as_percent_of_the_mean_size": 5.0, "mean_absolute_difference_in_changes_between_members_as_percent_of_their_mean_size": 2.6}, "rev-vdW-DF2 against r²SCAN+rVV10": {"on_each_member's_sign": {"agree": 3, "disagree": 0}, "on_each_pair's_order": {"agree": 3, "disagree": 0}, "mean_difference": -0.13, "mean_absolute_difference_as_percent_of_the_mean_size": 13.9, "mean_absolute_difference_in_changes_between_members_as_percent_of_their_mean_size": 2.6}, "RPBE against r²SCAN+rVV10": {"on_each_member's_sign": {"agree": 3, "disagree": 0}, "on_each_pair's_order": {"agree": 3, "disagree": 0}, "mean_difference": -0.11, "mean_absolute_difference_as_percent_of_the_mean_size": 11.7, "mean_absolute_difference_in_changes_between_members_as_percent_of_their_mean_size": 2.1}}}]}